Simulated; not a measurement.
{"formula": "Sr3Sc2(SeO3)6", "space_group": "R-3c", "property": "band gap", "method": {"name": "HSE06, without phonons or spin–orbit coupling, but for the values that name the coupling", "program": "dft", "known_error": "In our tests on crystals other than halides to which it gave 4 to 6 eV, HSE06 missed 14 measured band gaps by 0.4 eV on average, nearly always too narrow, and 28 edges of absorption by as much, either way."}, "values": {"band_gap_eV": 5.5, "gap_type": "direct", "valence_top_at": "Γ", "conduction_bottom_at": "Γ", "least_direct_gap_eV": 5.5, "band_gap_with_spin_orbit_eV": 5.5}, "structure": {"cell": {"a": 8.906, "c": 40.398}, "sites": [["Sr", "18e", 0.4133, 0, 0.25], ["Sc", "6a", 0, 0, 0.25], ["Sc", "6b", 0, 0, 0], ["Se", "36f", 0.0063, 0.291, 0.8033], ["O", "36f", 0.0464, 0.2063, 0.0313], ["O", "36f", 0.0646, 0.2397, 0.3895], ["O", "36f", 0.102, 0.2198, 0.2188]], "relaxed_in": "r²SCAN", "starting_structure": "a guess, made by putting other elements into another crystal's structure, and relaxing or resizing it with learned potentials"}, "ground_state": {"method": "r²SCAN", "program": "dft", "energy_above_hull_meV_per_atom": 0, "band_gap_eV": 4.46, "magnetic_order": "none"}, "notes_on_the_results": {"notes": ["Spin–orbit coupling doesn't change the gap in r²SCAN on this structure, and so is taken not to change HSE06's."]}, "run_times": {"this_property": ["HSE06 single point (58 atoms, 2×2×2 k-mesh): 27 s on 32 vCPUs (Intel Xeon).", "r²SCAN+SOC single point with band energies (58 atoms, 16 k-points, with a search for the band edges over many further k-points): 50 s on 16 vCPUs (AMD EPYC).", "Together these used 28 vCPU-minutes.", "Of these, the runs added for a study of the band edges with spin–orbit coupling (methods run: r²SCAN+SOC) used 13 vCPU-minutes.", "A calculation may also rest on runs that weren't added for it."]}}